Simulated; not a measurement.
{"reaction": "PtH3F3 + AlH3 → PtH4F2 + AlH2F", "what": "Exchange of ligands in the gas: F on Pt changes places with H on the Al of AlH3.", "about": "One reaction of two uncharged molecules in the gas. The first is a precursor for atomic layer or chemical vapour deposition, a fragment of one or the product of its earlier exchanges, and the other a co-reactant, etchant, by-product or radical that it may meet. Such reactions run where doses overlap, and are only analogues of those on a surface. The reaction was listed by rule, so the same pair may react faster in another way, and its molecules may never have been made. Each is taken as a monomer, though some, such as BH3 and many of Al's, dimerise. Formulas show which atoms are joined, and no multiple bonds.", "method": {"program": "PySCF 2.15.1, in Gaussian basis sets with density fitting. Elements beyond Kr have scalar-relativistic core potentials, and lighter ones no relativity.", "search": "The learned potential OrbMol-v2 searched each molecule's shapes, conformers and spins. It sought the path from random guesses with the bonds half made, and by drawing the free molecules together, and followed each saddle down on both sides. Isomers of one complex are taken to interconvert freely.", "structures": "The lowest few forms of each molecule and the lowest path's saddles were relaxed in ωB97X-D3(BJ), in def2-TZVP with def2-SVP on C and H. So were that path's intermediates, and the reactants' complex and the deepest one where the potential binds them by over 34 kJ/mol, in one whole spin. That functional also gave the harmonic vibrations (by finite differences), the dipoles, the Mayer bond orders and the Hirshfeld charges, whose free atoms are spherical, spin-restricted Hartree–Fock ones.", "energies": "Single points on those structures in def2-TZVPD, with no counterpoise correction. ωB97M-V is the main method, and each molecule has the spin that is lowest in it. Open shells are unrestricted, and so is a singlet saddle, pair's complex or molecule with a partly filled d shell, where ωB97X-D3(BJ) finds that lower. Those states were tested for stability only in that functional, from which the others start. The d⁰ molecules of Cr, Ru and Os were tested too, unless a doubt says otherwise, but are taken as open shells only where all four functionals prefer that by 8 kJ/mol or more, since exact exchange favours it. Other singlet molecules are restricted and untested. r²SCAN has no exact exchange, and usually puts barriers too low. Spin–orbit coupling is left out, but for the levels of free O, OH and halogen atoms, which are from separate first-order PBE0 runs in our DFT code.", "CCSD(T)": "On restricted Hartree–Fock orbitals with a frozen core, in def2-TZVPP, plus MP2's change on going to def2-QZVPP. It isn't extrapolated to a complete basis. Transition metals' outer s and p shells, and the d shells of Ga to Br and In to I, are correlated in these valence bases with no counterpoise correction, which overbinds their saddles and complexes (by up to 26 kJ/mol, or 39%, in a few tests in MP2).", "thermal_terms": "Ideal gases at 1 bar, of rigid rotors with unscaled harmonic vibrations, each in one conformer. The entropy of modes under about 100 cm⁻¹ is damped by Grimme's formula. All the methods share these terms."}, "known_errors": ["Against measurements on small molecules, ωB97M-V missed three of our five marks. Its reaction enthalpies are off by 7 kJ/mol on average (8%) in 27 cases with no transition metal, which passed, and by 20 (24%) in 14 with one, which missed. Its 16 rates of abstraction are off threefold on average, which passed. Its 12 other rates are off twentyfold, and their changes between like cases by 106%, which missed. The worst are its only two of transition metals: Ti(NMe2)4 with NH3 is ten million times too slow, for no known reason, and Fe(CO)4 with H2, which changes spin, 20,000 times too fast. Its 20 activation energies are off by 7 kJ/mol (42%), which missed. In that order CCSD(T), which lacks that Ti case, is off by 6%, 16%, elevenfold, eightfold and 21%. Four more cases have no calculated rate. Nearly all the rates are of silanes and germanes, and none is of Mo, W, Ru, Rh or Ir, nor of an exchange between centres, a silylation, an addition to an oxo or a transfer of O.", "In 47 random cases with a rate, most of them small, a separate search from other random starts gave one over ten times higher in 1 (2%), by 300,000 times, and over ten times lower in 2.", "DFT refines only the potential's lowest saddle for a stage, unless that fails. "], "caution": "Some of these results are doubtful; see the notes after them.", "molecules": {"PtH3F3": {"spin": "triplet", "reacting_bonds": ["Pt–F 1.92 Å, order 0.74"], "charges_e": ["Pt +0.66"], "dipole_D": 3.68, "symmetry_number": 1}, "AlH3": {"spin": "singlet", "reacting_bonds": ["Al–H 1.59 Å, order 0.95"], "charges_e": ["Al +0.49"], "dipole_D": 0.0, "symmetry_number": 6}, "PtH4F2": {"spin": "triplet", "reacting_bonds": ["Pt–H 1.61 Å, order 0.74"], "charges_e": ["Pt +0.53"], "dipole_D": 3.36, "symmetry_number": 2}, "AlH2F": {"spin": "singlet", "reacting_bonds": ["Al–F 1.66 Å, order 1.08"], "charges_e": ["Al +0.61"], "dipole_D": 1.37, "symmetry_number": 2}}, "reaction_enthalpy_at_298_K_kJ_mol": {"ωB97M-V": -289.2, "PBE0-D3(BJ)": -281.4, "r²SCAN-D4": -268.5, "CCSD(T)": -305.9, "range": "37.4 kJ/mol, 13% of their mean size", "signs": "agree"}, "of_which_zero_point_kJ_mol": -2.0, "reaction_entropy_at_298_K_J_mol_K": 17.7, "ωB97M-V_reaction_free_energy_at_1_bar_kJ_mol": {"100 °C": -295.8, "200 °C": -297.6, "300 °C": -299.4, "400 °C": -301.2}, "paths": [{"whole_spin": "triplet", "tries": 240, "path": "None was found, which doesn't show that the reaction is slow.", "lowest_complexes_found": [{"what": "the products' complex", "enthalpy_over_the_free_reactants_at_298_K_kJ_mol": {"ωB97M-V": -667.4, "PBE0-D3(BJ)": -647.8, "r²SCAN-D4": -628.5, "range": "38.9 kJ/mol, 6% of their mean size", "signs": "agree"}, "entropy_at_298_K_J_mol_K": -141.7, "parting": ["Pt–F 3.95 Å, order 0.00", "Al–H 3.86 Å, order 0.00"], "forming": ["Pt–H 1.60 Å, order 0.79", "Al–F 1.66 Å, order 1.08"], "other_bonds_between_the_two": ["F–Al 1.79 Å, order 0.69", "F–Al 1.77 Å, order 0.72"], "charge_on_the_first_reactants_atoms_e": -0.34, "spin_on_them": 0.8}, {"what": "the reactants' complex", "enthalpy_over_the_free_reactants_at_298_K_kJ_mol": {"ωB97M-V": -580.3, "PBE0-D3(BJ)": -561.6, "r²SCAN-D4": -551.0, "range": "29.3 kJ/mol, 5% of their mean size", "signs": "agree"}, "entropy_at_298_K_J_mol_K": -170.6, "parting": ["Pt–F 2.29 Å, order 0.14", "Al–H 1.80 Å, order 0.51"], "forming": ["Pt–H 4.31 Å, order 0.00", "Al–F 1.75 Å, order 0.83"], "other_bonds_between_the_two": ["F–Al 1.75 Å, order 0.84", "F–Al 1.75 Å, order 0.83"], "charge_on_the_first_reactants_atoms_e": -0.39, "spin_on_them": 0.06}]}], "doubts": ["An open 5d shell has strong spin–orbit coupling, which is left out, and can move these energies by tens of kJ/mol.", "Some of these results are doubtful; see the notes after them."], "notes_on_the_results": {"caution": ["No singlet minimum was found for PtH4F2. In ωB97X-D3(BJ) every such start rearranged, the best to a form at least 384 kJ/mol lower, in which a new F–H bond has formed and a ligand has left the Pt. So the values below are for a high-lying triplet, and not for what the pair would really form."], "doubts": ["PtH3F3 didn't converge in PW6B95-D3(BJ).", "In ωB97X-D3(BJ) PtH3F3 has a singlet form at least 240 kJ/mol lower, in which a new H–H bond has formed, so it may not last.", "In ωB97X-D3(BJ) PtH4F2 has a singlet form at least 384 kJ/mol lower, in which a new F–H bond has formed and a ligand has left the Pt, so it may not last.", "A complex didn't converge in PW6B95-D3(BJ).", "At 100 °C and 1 bar a complex's free energy in ωB97M-V is 318 kJ/mol under both the free reactants' and the products'. So once collisions have cooled it the pair can be held there."]}, "run_times": ["search over shapes, conformers and spins, with the learned potential OrbMol-v2, 4 runs (4 to 7 atoms): 10 to 44 s each on 4 vCPUs (AMD EPYC, Intel Xeon).", "ωB97X-D3(BJ) relaxations and vibrations, and single points in four functionals, in PySCF, 2 runs (7 atoms): 926 to 2,108 s each on 16 vCPUs (AMD EPYC, Intel Xeon).", "ωB97X-D3(BJ) relaxations and vibrations, and single points in four functionals, in PySCF, 2 runs (4 atoms): 15 to 22 s each on 4 vCPUs (AMD EPYC).", "search for a reaction's path, with the learned potential OrbMol-v2, 2 runs (11 atoms): 222 to 394 s each on 16 vCPUs (AMD EPYC).", "ωB97X-D3(BJ) relaxation of a complex, its vibrations, and single points in four functionals, in PySCF, 2 runs (11 atoms): 1,956 to 2,448 s each on 8 vCPUs (AMD EPYC).", "CCSD(T) in a triple-zeta basis, and MP2 in that and a quadruple-zeta one, in PySCF, 2 runs (7 atoms): 886 to 1,316 s each on 8 vCPUs (AMD EPYC).", "CCSD(T) in a triple-zeta basis, and MP2 in that and a quadruple-zeta one, in PySCF, 2 runs (4 atoms): 7 to 49 s each on 4 vCPUs (AMD EPYC)."]}